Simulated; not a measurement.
{"formula": "RaPbZrTiO6", "space_group": "P4mm", "property": "orbital make-up of the electronic states", "method": {"name": "r²SCAN, with Löwdin's projections of the states", "program": "our DFT code", "known_error": "In our tests on 61 crystals, our DFT code and VASP agreed within 0.05 eV on a centre and 1 point on a share nine times in ten, but another choice of orbitals often changes a share by 10 to 60% of itself, and typically moves a centre by 0.1 eV, or by 0.3 for an early metal's d and 0.7 for a metal's p."}, "notes": ["Our DFT code projects the states on free atoms' orbitals, made orthogonal by Löwdin's method, and our own script averages over energy, so counts and shares are approximate.", "A shell's centre is the mean energy of the middle 80% of its filled states, over all its element's atoms, and its marks are the means around their 10% and 90% points. Its count includes its share of the bonds, so a formally empty shell has one too.", "What a shell has below the lowest energy that is counted, as in the 2s bands of N, O and F, is left out, so its count can be short.", "Energies are from the valence-band top, and states are counted down to −12 eV, or −17 for Pb 6s. A shell may have gaps between its marks, so its centre is a mean and needn't be a level. Weight in a distant band can pull a mark far out, and the centre too.", "The shares of the highest filled and the lowest empty state are means over any states that are degenerate with them. Those within 0.3 eV can differ, since a flatter band nearby can outweigh that state.", "The rest of the states lies in shells that aren't named, such as most elements' outer s, or in no orbital, as between the atoms. Most metals' empty p shells aren't projected on, so their neighbours' counts and shares take in part of that weight.", "The empty d shell of Ra is projected on for the shares, and not for the counts.", "The d shell of Ra is wide enough to take in part of the neighbours' states, so its weight in the filled states can be too high.", "These states are calculated without spin–orbit coupling, which would split Pb 6p.", "The remaining notes are on the crystal's structure and ground state.", "Nearly all the compounds of Ra from which the hull is built are copies of like elements' compounds, so a missing competing phase is likelier than usual.", "The gap in r²SCAN is typically 20 to 30% too narrow, by our tests."], "structure": {"cell": {"a": 4.028, "c": 8.842}, "sites": [["Ra", "1a", 0, 0, 0], ["Pb", "1a", 0, 0, 0.4572], ["Zr", "1b", 0.5, 0.5, 0.7254], ["Ti", "1b", 0.5, 0.5, 0.2575], ["O", "1b", 0.5, 0.5, 0.0564], ["O", "1b", 0.5, 0.5, 0.5022], ["O", "2c", 0.5, 0, 0.2805], ["O", "2c", 0.5, 0, 0.7787]], "relaxed_in": "r²SCAN", "starting_structure": "a guess, made by putting other elements into another crystal's structure, with its cell estimated from like compounds, by learned potentials and a fit to DFT's volumes"}, "values": {"filled_shells": {"Pb 6s": {"electrons_per_atom": 1.8, "centre_eV": -6.01, "lower_mark_eV": -7.5, "upper_mark_eV": -1.1}, "Pb 6p": {"electrons_per_atom": 0.9, "centre_eV": -3.3, "lower_mark_eV": -4.4, "upper_mark_eV": -1.5}, "Zr 4d": {"electrons_per_atom": 1.9, "centre_eV": -3.03, "lower_mark_eV": -4.6, "upper_mark_eV": -1.7}, "Ti 3d": {"electrons_per_atom": 2.0, "centre_eV": -3.49, "lower_mark_eV": -5.1, "upper_mark_eV": -2.0}, "O 2p": {"electrons_per_atom": 5.0, "centre_eV": -2.38, "lower_mark_eV": -4.3, "upper_mark_eV": -0.9}}, "shares_within_0.3_eV_of_the_valence_band_top_percent": {"O 2p": 97, "Ra 6d": 1, "the rest": 1}, "shares_within_0.3_eV_of_the_conduction_band_bottom_percent": {"Ti 3d": 95, "O 2p": 3, "the rest": 1}, "shares_of_the_highest_filled_state_percent": {"O 2p": 98, "Ra 6d": 1, "the rest": 1}, "shares_of_the_lowest_empty_state_percent": {"Ti 3d": 99}}, "ground_state": {"method": "r²SCAN", "program": "our DFT code", "energy_above_hull_meV_per_atom": 39, "magnetic_order": "none"}, "run_times": {"this_property": ["Our DFT code, r²SCAN single point with density of states, 2 runs (10 atoms, 108 k-points, 1,372-point k-mesh for the density of states): 11 to 26 s each on 16 vCPUs.", "Of these, the runs added for the analysis of the shells (methods run: r²SCAN) used 2.9 vCPU-minutes.", "Of these, the runs added for the analysis of the band edges (methods run: r²SCAN) used 6.9 vCPU-minutes.", "A calculation may also rest on runs that weren't added for it."]}}